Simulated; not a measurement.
{"formula": "Ag2SiTe3", "space_group": "Cc", "property": "surface energy and band edges", "of": {"face": "(1 1 0)", "terminations": ["Ag, with Te at 0.54 Å beneath it as cut", "Te, with Ag at 0.43 Å beneath it as cut"]}, "method": {"name": "r²SCAN+rVV10 on a slab", "program": "dft"}, "notes": ["The cut breaks 8.9 Ag–Te (2.75 to 2.92 Å) bonds per nm², for the two new faces together.", "The slab's two sides differ, so its energy and stress are their means, and any pair of numbers is in the order of the terminations.", "The slab is bare and stoichiometric. A learned potential (PET-OMat) chose its cut.", "The values leave out spin–orbit coupling.", "The remaining notes are on the crystal's structure and ground state.", "r²SCAN+rVV10 puts Cu's and Ag's filled d levels too high, so such a compound's gap is typically 0.6 to 1.1 eV too narrow, and can close.", "With spin–orbit coupling a gap in r²SCAN+rVV10 is usually too narrow, so it needn't be nearer the real one than the gap without."], "caution": "Some of these results are doubtful; see the notes after them.", "values": {"mean_surface_energy_J_per_m2": null, "ionisation_energy_eV": null, "electron_affinity_eV": null}, "structure": {"cell": {"a": 7.431, "b": 13.48, "c": 7.399, "beta": 105.87}, "sites": [["Ag", "4a", 0, 0.0958, 0], ["Ag", "4a", 0.0325, 0.2654, 0.5385], ["Si", "4a", 0.0421, 0.42, 0.0421], ["Te", "4a", 0.3884, 0.4161, 0.1143], ["Te", "4a", 0.3988, 0.0695, 0.1777], ["Te", "4a", 0.4135, 0.2321, 0.6507]], "relaxed_in": "r²SCAN+rVV10", "starting_structure": "a guess, made by putting other elements into another crystal's structure, and relaxing or resizing it with learned potentials", "slab": {"atoms": 36, "thickness_A": 18.9, "surface_cell": {"a": 7.4, "b": 7.7, "gamma": 97.6}}}, "ground_state": {"method": "r²SCAN+rVV10", "program": "dft", "energy_above_hull_meV_per_atom": 21, "magnetic_order": "none"}, "notes_on_the_results": {"notes": ["As cut, the slab seems to have an electric field inside, from a polar cut or from charge that passes between its sides, and it wasn't relaxed. Another termination of this face needn't have one. Such a field tilts a slab's levels, and makes its energy depend on its thickness. So its figures are unreliable, and none is given as a value.", "The remaining notes are on the crystal's structure and ground state.", "Another structure of this formula, one built by analogy with a form of Ag₂SiS₃, in space group P2_1/c, lies 6 meV per atom below the crystal."], "on_the_method": {"known_error": "None applies, since it gives no value."}}, "run_times": {"this_property": ["The learned potential PET-OMat, first guess at the structure, which DFT may not use (12 atoms): 12 s on 4 vCPUs (Intel Xeon).", "The learned potential PET-OMat, screening and relaxations of candidate slabs, 5 runs (at most 128 atoms): from 61 s (1 face) to 8.2 min (14 faces) on 16 vCPUs, summing to 15 min.", "r²SCAN+rVV10 single point, 31 runs: from 14 s (24 atoms, 6 k-points, cell with vacuum) to 5.6 min (60 atoms, 48 k-points, cell with vacuum) on 16 vCPUs (AMD EPYC), summing to 51 min.", "r²SCAN+rVV10 single point, 3 runs (12 atoms): from 28 s to 40 s (both of those: 80 k-points) on 4 vCPUs (AMD EPYC), summing to 1.8 min.", "r²SCAN+rVV10 relaxation in a fixed cell, 8 runs (cell with vacuum): from 54 s (24 atoms, 9 k-points, 9 steps) to 4.3 min (60 atoms, 20 k-points, 6 steps) on 16 vCPUs (AMD EPYC), summing to 15 min.", "r²SCAN+rVV10 single point with band energies, 3 runs (cell with vacuum): from 77 s (36 atoms, 16 k-points, bands at 20 k-points) to 4.7 min (60 atoms, 48 k-points, bands at 17 k-points) on 16 vCPUs (AMD EPYC), summing to 7.3 min.", "r²SCAN+rVV10 single point with band energies, 2 runs (12 atoms, bands at 1 k-point): 19 s (45 k-points) and 24 s (4×4×4 k-mesh) on 4 vCPUs (AMD EPYC).", "HSE06 single point with band energies (12 atoms, 45 k-points, bands at 4 k-points): 71 s on 16 vCPUs (AMD EPYC).", "HSE06 single point, 2 runs: 3.1 min (12 atoms, 45 k-points) and 12 min (24 atoms, 6 k-points, cell with vacuum) on 16 vCPUs (AMD EPYC).", "Together these used 28 vCPU-hours.", "These runs were for 10 cuts of its faces together."]}}